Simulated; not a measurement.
{"material": "I4₁/amd ZrSiO₄(100) on I4₁/a NbO₂(100)", "family": "junctions of semiconductors and insulators", "design": {"substrate": "NbO2", "film": "ZrSiO4", "fit": 1}, "method": "One abrupt interface between two stoichiometric slabs in vacuum, at 0 K, with the film strained to the substrate. Indices are on the axes of each space group's standard setting. Each crystal was relaxed beforehand in r²SCAN+rVV10 in VASP. The learned potential PET-MAD ranked its faces and endings, and with D3 chose the arrangement, and but for magnetic metals and some other magnets set the film's thinning and inner displacements and each slab's far face, which DFT holds as they are. r²SCAN+rVV10 in our DFT code (PAW, 480 eV, dipole correction) relaxed up to 6 Å on each side of the interface, and the same atoms of each slab alone, for up to three pairs of endings. The values are those of the pair with the highest work of separation less the cost of its two cuts, which is the potential's less what the bare slabs gain in DFT. Band edges are those of the unstrained bulk crystals in HSE06, plus any spin–orbit shift from r²SCAN in VASP, lined up by the atoms' potentials in each slab's middle, and followed to the interface along any field there.", "check_against_measurements": {"summary": "The valence offsets were compared with published measurements on 103 pairs, whatever face was measured, and the conduction offsets on 40, many of them derived from measured gaps. They were 0.91 and 0.93 eV off (root mean square). Half of the valence offsets were within 0.38 eV, but 19 missed by over 1 eV, and the worst by 3.9 eV. Sorted afterwards, those with a face that is said to be made neutral by a partly filled plane, or with a warning of a field, did no better than predicting no change, and those with a gap of over 6 eV were about 1.2 eV off. The work and the dipole are unchecked. About a fifth of the library was added after this comparison: most of its magnets, ordered alloys and semimetals, every crystal of over 24 atoms, and those with Pr, Nd or a noble gas.", "properties": {"valence offset": {"bar": "missed, with a mean error in a change of 0.92 eV, against a bar of 0.35 and 1.76 for predicting no change", "least_change_taken_as_resolved": "0.95 eV"}, "conduction offset": {"bar": "missed, with a mean error in a change of 0.70 eV, against a bar of 0.35 and 1.42 for predicting no change", "least_change_taken_as_resolved": "0.95 eV"}}}, "known_limit": "Our DFT code often warns that a k-mesh, which is shifted off Γ, lacks the crystal's symmetry. For 107 bulk crystals with that warning, the HSE06 gaps were within 0.1 eV of VASP's. Its effect on the slabs is untested.", "warnings": ["Only those faces of NbO₂ that have small cells were tried, so it may have one of lower energy.", "Nothing tests how far the two crystals would react in time, or whether this interface could be grown. Other faces, endings or oxygen contents can give very different values."], "caution": "Some of these results are doubtful; see the notes after them.", "substrate": {"formula": "NbO2", "space_group": "I4_1/a", "lattice_lengths_A": [13.685, 13.685, 5.986], "face": "(100)", "cells_in_the_ending": 1, "outer_planes_before_relaxing": "O₄, Nb₈O₈ at 1.5 Å, O₄ at 3.0 Å", "on_the_relaxed_bare_face": "each element's outermost atom lies at a depth of 0.0 Å for O and 1.1 Å for Nb", "hse06_gap_eV": 1.52, "r2scan_rvv10_gap_without_spin_orbit_coupling_eV": 0.72, "spin_orbit_coupling_included": true, "bare_ionisation_energy_eV": 4.9, "bare_electron_affinity_eV": 3.38}, "film": {"formula": "ZrSiO4", "space_group": "I4_1/amd", "lattice_lengths_A": [6.605, 6.605, 5.99], "face": "(100)", "cells_in_the_ending": 1, "outer_planes_before_relaxing": "O₂, Zr₂Si₂O₄ at 1.2 Å, O₂ at 2.4 Å", "on_the_relaxed_bare_face": "each element's outermost atom lies at a depth of 0.0 Å for O, 1.0 Å for Si and 1.2 Å for Zr", "note": "The lattice lengths are the unstrained crystal's, and the bare levels the strained film's.", "hse06_gap_eV": 6.49, "r2scan_rvv10_gap_without_spin_orbit_coupling_eV": 5.27, "spin_orbit_coupling_included": true, "bare_ionisation_energy_eV": 8.96, "bare_electron_affinity_eV": 2.47}, "fit": "2 cells of ZrSiO₄(100) on 1 of NbO₂(100), with [001] along [001], in 81.9 Å² and 336 atoms; the film is strained by +3.6% and −0.1% in the plane and −0.4% along its normal", "values": {"valence_offset_eV": -3.59, "conduction_offset_eV": 1.38, "work_of_separation_J_per_m2": 1.12, "shortest_distance_across_A": 2.09, "interface_dipole_eV": 0.47, "alignment": "straddling (type I), with the lower conduction edge in NbO₂ and the higher valence edge in NbO₂"}, "standard_errors": {}, "definitions": {"valence_offset_eV": "The film's valence edge less the substrate's.", "conduction_offset_eV": "The film's conduction edge less the substrate's.", "work_of_separation_J_per_m2": "The energy to part the interface into two relaxed slabs, with the film still strained.", "shortest_distance_across_A": "The shortest distance between an atom of the substrate and one of the film.", "interface_dipole_eV": "How far joining raises the film's levels against the substrate's, from where a common vacuum level puts them."}, "search": ["the learned potential PET-MAD, with D3's dispersion, relaxed 32 placings of 2 pairs of endings, and has a work of separation of 1.29 J/m² for this one", "NbO₂ ends, before relaxing and in one cell of its face, in O₄, Nb₈O₈ at 1.5 Å, O₄ at 3.0 Å", "ZrSiO₄ ends, before relaxing and in one cell of its face, in O₂, Zr₂Si₂O₄ at 1.2 Å, O₂ at 2.4 Å"], "other_endings": ["in the same DFT with NbO₂ ending in another arrangement of the same planes, which ranks 0.02 J/m² behind: valence offset −3.60 eV, conduction offset +1.38 eV, dipole +0.48 eV and work of separation 1.12 J/m², with a bare ionisation energy of 4.89 eV for NbO₂ and O–Nb nearest across (its joined cell's furthest atom, of Nb, moved 0.48 Å; less sure, for next to no gap in the joined cell and states deep in a bare slab's gap)", "another pair of endings ties with the first, in this ranking or in the potential's alone, so its values could have come first"], "bonding": "shortest distance across 2.09 Å (O–Nb, the film's atom first); contacts within 1.17 times their covalent radii and 0.7 Å of both atoms' shortest: O–Nb 4.9 per nm² at 2.09–2.18 Å, Zr–O 2.4 per nm² at 2.16–2.19 Å, Zr–Nb 1.2 per nm² at 3.94 Å", "structure": {"cell_A": [[5.986, 0.0, 0.0], [0.0, 13.685, 0.0], [0.0, 0.0, 60.48]], "symbols": "O O O O Nb Nb O O Nb Nb O O Nb Nb O O O O Nb Nb O O O O O O O O Nb Nb O O O O Nb Nb O O Nb Nb O O Nb Nb O O O O O O O O Nb Nb O O Nb Nb O O Nb Nb O O O O Nb Nb O O O O O O O O Nb Nb O O O O Nb Nb O O Nb Nb O O Nb Nb O O O O O O O O Nb Nb Nb Nb O O O O Nb Nb O O O O Nb Nb O O O O O O O O Nb Nb O O O O Nb Nb O O Nb Nb O O Nb Nb O O O O O O O O Nb Nb O O Nb Nb O O Nb Nb O O O O Nb Nb O O O O O O O O Nb Nb O O O O Nb Nb O O Nb Nb O O Nb Nb O O O O O O Zr Zr Si Si O O O O O O O O Zr Zr Si Si O O O O O O O O Zr Zr Si Si O O O O O O O O Zr Zr Si Si O O O O O O O O Zr Zr Si Si O O O O O O O O Zr Zr Si Si O O O O O O O O Zr Zr Si Si O O O O O O O O Zr Zr Si Si O O O O O O O O Zr Zr Si Si O O O O O O O O Zr Zr Si Si O O O O O O O O Zr Zr Si Si O O O O O O O O Zr Zr Si Si O O O O O O", "substrate_atoms": 192, "positions_from_the_learned_potential_A": [[5.25, 8.52, 7.04], [5.23, 1.68, 7.04], [2.24, 8.53, 7.07], [2.25, 1.69, 7.07], [5.43, 11.94, 8.56], [5.05, 5.1, 8.56], [3.69, 13.24, 8.21], [0.79, 6.4, 8.21], [0.74, 8.35, 8.25], [3.75, 1.51, 8.26], [0.77, 3.79, 8.25], [3.71, 10.64, 8.25], [3.75, 8.68, 8.2], [0.73, 1.84, 8.2], [3.69, 3.66, 8.16], [0.8, 10.5, 8.16], [0.8, 13.36, 8.11], [3.69, 6.52, 8.11], [2.39, 5.1, 8.73], [2.1, 11.94, 8.74], [2.24, 8.53, 9.67], [2.24, 1.68, 9.67], [5.23, 8.52, 9.66], [5.24, 1.67, 9.66], [4.97, 12.09, 10.34], [5.51, 5.25, 10.35], [2.31, 12.0, 10.55], [2.18, 5.16, 10.55], [2.05, 1.79, 11.71], [2.44, 8.63, 11.71], [3.7, 7.06, 11.74], [0.79, 0.22, 11.74], [0.73, 3.3, 11.76], [3.75, 10.14, 11.76], [0.54, 11.92, 11.76], [3.94, 5.08, 11.76], [3.75, 3.12, 11.7], [0.73, 9.96, 11.69], [3.86, 12.21, 11.96], [0.64, 5.37, 11.96], [0.78, 7.3, 11.77], [3.7, 0.45, 11.77], [5.1, 8.6, 11.93], [5.37, 1.76, 11.93], [2.25, 11.97, 13.19], [2.24, 5.13, 13.19], [5.19, 11.98, 13.35], [5.29, 5.13, 13.35], [2.3, 1.71, 13.7], [2.19, 8.55, 13.7], [5.23, 1.71, 13.86], [5.25, 8.56, 13.86], [2.42, 5.13, 15.11], [2.07, 11.97, 15.11], [0.73, 6.49, 15.23], [3.76, 13.33, 15.23], [3.59, 1.56, 15.23], [0.9, 8.4, 15.23], [3.75, 10.6, 15.23], [0.74, 3.75, 15.23], [0.93, 1.84, 15.24], [3.56, 8.68, 15.24], [0.7, 10.44, 15.24], [3.79, 3.6, 15.24], [3.81, 6.67, 15.24], [0.68, 13.52, 15.24], [5.39, 11.97, 15.39], [5.08, 5.13, 15.39], [5.22, 1.72, 16.59], [5.25, 8.56, 16.59], [2.31, 1.71, 16.78], [2.18, 8.55, 16.78], [2.18, 5.14, 17.12], [2.31, 11.98, 17.12], [5.25, 5.13, 17.3], [5.22, 11.97, 17.3], [5.08, 8.56, 18.51], [5.39, 1.72, 18.51], [0.68, 0.17, 18.65], [3.81, 7.01, 18.65], [3.79, 10.09, 18.66], [0.7, 3.25, 18.66], [3.56, 5.0, 18.66], [0.93, 11.84, 18.66], [0.74, 9.93, 18.66], [3.75, 3.09, 18.66], [0.9, 5.28, 18.66], [3.59, 12.12, 18.66], [3.76, 0.36, 18.66], [0.73, 7.2, 18.66], [2.07, 1.71, 18.79], [2.42, 8.55, 18.79], [5.25, 5.13, 20.04], [5.23, 11.97, 20.04], [2.19, 5.13, 20.19], [2.3, 11.98, 20.19], [5.29, 8.55, 20.54], [5.19, 1.71, 20.54], [2.24, 8.56, 20.7], [2.25, 1.71, 20.7], [5.42, 11.97, 21.95], [5.06, 5.13, 21.95], [0.59, 8.4, 22.07], [3.89, 1.56, 22.07], [3.73, 13.33, 22.07], [0.76, 6.49, 22.07], [0.76, 3.75, 22.08], [3.73, 10.6, 22.08], [3.92, 8.68, 22.08], [0.57, 1.84, 22.08], [3.69, 3.6, 22.08], [0.8, 10.44, 22.08], [0.81, 13.52, 22.08], [3.68, 6.67, 22.08], [2.4, 5.13, 22.23], [2.09, 11.97, 22.23], [2.23, 8.56, 23.43], [2.26, 1.72, 23.43], [5.3, 8.55, 23.62], [5.17, 1.71, 23.62], [5.17, 11.98, 23.96], [5.3, 5.14, 23.96], [2.26, 11.97, 24.15], [2.23, 5.13, 24.15], [2.09, 1.72, 25.35], [2.4, 8.56, 25.35], [3.68, 7.01, 25.5], [0.81, 0.17, 25.5], [0.8, 3.25, 25.5], [3.69, 10.09, 25.5], [0.57, 11.84, 25.5], [3.92, 5.0, 25.5], [3.73, 3.09, 25.5], [0.76, 9.93, 25.5], [3.89, 12.12, 25.51], [0.59, 5.28, 25.51], [0.76, 7.2, 25.51], [3.73, 0.36, 25.51], [5.06, 8.55, 25.63], [5.42, 1.71, 25.63], [2.25, 11.97, 26.88], [2.24, 5.13, 26.88], [5.19, 11.98, 27.04], [5.29, 5.13, 27.04], [2.3, 1.71, 27.39], [2.19, 8.55, 27.39], [5.23, 1.71, 27.54], [5.25, 8.56, 27.54], [2.4, 5.12, 28.81], [2.08, 11.97, 28.86], [0.72, 6.46, 29.08], [3.75, 13.32, 28.9], [3.58, 1.55, 28.88], [0.93, 8.42, 28.88], [3.75, 10.61, 28.95], [0.73, 3.77, 29.06], [0.96, 1.82, 28.9], [3.54, 8.68, 28.87], [0.68, 10.4, 29.0], [3.77, 3.58, 28.96], [3.77, 6.67, 28.91], [0.68, 13.53, 28.95], [5.38, 11.97, 29.04], [5.04, 5.12, 29.01], [5.25, 1.68, 30.21], [5.19, 8.5, 30.2], [2.35, 1.7, 30.5], [2.21, 8.54, 30.47], [2.41, 5.2, 30.97], [2.4, 12.05, 30.92], [5.05, 5.16, 31.07], [5.01, 12.06, 31.03], [5.13, 8.56, 32.01], [5.37, 1.72, 32.03], [0.76, 0.22, 32.31], [3.81, 7.09, 32.56], [3.9, 10.09, 32.48], [0.67, 3.25, 32.13], [3.74, 5.05, 32.76], [0.76, 11.85, 31.95], [0.69, 9.86, 32.29], [3.87, 3.08, 32.51], [0.79, 5.34, 31.98], [3.73, 12.15, 32.74], [3.79, 0.44, 32.53], [0.75, 7.29, 32.42], [2.08, 1.77, 32.42], [2.49, 8.62, 32.4], [5.49, 5.19, 33.62], [5.48, 12.03, 33.6], [1.95, 4.92, 33.39], [2.01, 11.74, 33.37], [5.6, 12.23, 53.44], [0.6, 1.97, 53.44], [2.27, 1.97, 52.23], [3.92, 12.23, 52.23], [0.84, 12.23, 52.39], [5.35, 1.97, 52.39], [1.96, 13.45, 52.41], [4.23, 0.75, 52.4], [1.96, 11.02, 52.4], [4.23, 10.03, 52.4], [0.37, 1.97, 51.05], [5.83, 12.24, 51.05], [2.75, 1.97, 50.2], [3.45, 12.24, 50.2], [5.36, 12.24, 48.99], [0.84, 1.97, 48.99], [3.86, 1.97, 48.99], [2.33, 12.24, 48.99], [4.91, 10.06, 48.98], [1.28, 10.99, 48.98], [4.91, 0.73, 48.98], [1.28, 13.48, 48.98], [3.42, 12.24, 47.78], [2.77, 1.97, 47.78], [5.76, 12.24, 46.91], [0.43, 1.97, 46.91], [2.35, 1.97, 45.7], [3.85, 12.24, 45.7], [0.87, 12.24, 45.7], [5.32, 1.97, 45.7], [1.93, 13.48, 45.7], [4.26, 0.74, 45.7], [1.93, 11.0, 45.7], [4.26, 10.05, 45.7], [0.43, 1.97, 44.49], [5.76, 12.24, 44.49], [2.77, 1.97, 43.62], [3.42, 12.24, 43.62], [5.34, 12.24, 42.41], [0.86, 1.97, 42.41], [3.87, 1.97, 42.41], [2.33, 12.24, 42.41], [4.93, 10.05, 42.41], [1.26, 11.0, 42.41], [4.93, 0.73, 42.41], [1.27, 13.48, 42.41], [3.42, 12.24, 41.2], [2.77, 1.97, 41.2], [5.76, 12.24, 40.33], [0.43, 1.97, 40.33], [2.36, 1.97, 39.16], [3.85, 12.23, 39.16], [0.87, 12.24, 39.12], [5.3, 1.97, 39.16], [1.92, 13.49, 39.11], [4.26, 0.73, 39.11], [1.92, 10.98, 39.12], [4.26, 10.05, 39.11], [0.4, 1.97, 37.92], [5.76, 12.24, 37.9], [2.78, 1.95, 36.96], [3.4, 12.23, 37.1], [5.34, 12.25, 35.82], [0.81, 2.0, 35.95], [3.77, 1.98, 35.66], [2.31, 12.26, 35.87], [4.89, 10.05, 35.67], [1.27, 10.99, 35.86], [4.94, 0.82, 35.59], [1.21, 13.48, 35.83], [3.53, 12.47, 34.81], [2.59, 8.78, 34.57], [5.6, 5.39, 53.44], [0.6, 8.81, 53.44], [2.27, 8.81, 52.23], [3.92, 5.39, 52.23], [0.84, 5.39, 52.39], [5.35, 8.81, 52.39], [1.96, 6.61, 52.41], [4.23, 7.6, 52.4], [1.96, 4.18, 52.4], [4.23, 3.18, 52.4], [0.37, 8.81, 51.05], [5.83, 5.39, 51.05], [2.75, 8.81, 50.2], [3.45, 5.39, 50.2], [5.36, 5.39, 48.99], [0.84, 8.82, 48.99], [3.86, 8.81, 48.99], [2.33, 5.39, 48.99], [4.91, 3.22, 48.98], [1.28, 4.15, 48.98], [4.91, 7.57, 48.98], [1.28, 6.64, 48.98], [3.42, 5.39, 47.78], [2.77, 8.82, 47.78], [5.76, 5.4, 46.91], [0.43, 8.82, 46.91], [2.35, 8.82, 45.7], [3.85, 5.39, 45.7], [0.87, 5.39, 45.7], [5.32, 8.82, 45.7], [1.93, 6.63, 45.7], [4.26, 7.58, 45.7], [1.93, 4.15, 45.7], [4.26, 3.21, 45.7], [0.43, 8.81, 44.49], [5.76, 5.4, 44.49], [2.77, 8.82, 43.62], [3.42, 5.39, 43.62], [5.34, 5.39, 42.41], [0.86, 8.82, 42.41], [3.87, 8.82, 42.41], [2.33, 5.39, 42.41], [4.93, 3.21, 42.41], [1.26, 4.16, 42.41], [4.93, 7.58, 42.41], [1.27, 6.63, 42.41], [3.42, 5.39, 41.2], [2.77, 8.82, 41.2], [5.76, 5.4, 40.33], [0.43, 8.82, 40.33], [2.36, 8.81, 39.16], [3.85, 5.4, 39.16], [0.87, 5.39, 39.13], [5.31, 8.81, 39.15], [1.92, 6.65, 39.12], [4.26, 7.58, 39.11], [1.92, 4.14, 39.11], [4.26, 3.21, 39.11], [0.41, 8.82, 37.9], [5.76, 5.4, 37.9], [2.78, 8.8, 36.99], [3.4, 5.42, 37.1], [5.34, 5.4, 35.83], [0.83, 8.85, 35.94], [3.8, 8.82, 35.71], [2.31, 5.41, 35.88], [4.87, 3.21, 35.66], [1.26, 4.14, 35.89], [4.95, 7.64, 35.63], [1.23, 6.64, 35.81], [3.54, 5.49, 34.8], [2.52, 1.94, 34.53]], "relaxed_positions_A": [[5.25, 8.52, 7.04], [5.23, 1.68, 7.04], [2.24, 8.53, 7.07], [2.25, 1.69, 7.07], [5.43, 11.94, 8.56], [5.05, 5.1, 8.56], [3.69, 13.24, 8.21], [0.79, 6.4, 8.21], [0.74, 8.35, 8.25], [3.75, 1.51, 8.26], [0.77, 3.79, 8.25], [3.71, 10.64, 8.25], [3.75, 8.68, 8.2], [0.73, 1.84, 8.2], [3.69, 3.66, 8.16], [0.8, 10.5, 8.16], [0.8, 13.36, 8.11], [3.69, 6.52, 8.11], [2.39, 5.1, 8.73], [2.1, 11.94, 8.74], [2.24, 8.53, 9.67], [2.24, 1.68, 9.67], [5.23, 8.52, 9.66], [5.24, 1.67, 9.66], [4.97, 12.09, 10.34], [5.51, 5.25, 10.35], [2.31, 12.0, 10.55], [2.18, 5.16, 10.55], [2.05, 1.79, 11.71], [2.44, 8.63, 11.71], [3.7, 7.06, 11.74], [0.79, 0.22, 11.74], [0.73, 3.3, 11.76], [3.75, 10.14, 11.76], [0.54, 11.92, 11.76], [3.94, 5.08, 11.76], [3.75, 3.12, 11.7], [0.73, 9.96, 11.69], [3.86, 12.21, 11.96], [0.64, 5.37, 11.96], [0.78, 7.3, 11.77], [3.7, 0.45, 11.77], [5.1, 8.6, 11.93], [5.37, 1.76, 11.93], [2.25, 11.97, 13.19], [2.24, 5.13, 13.19], [5.19, 11.98, 13.35], [5.29, 5.13, 13.35], [2.3, 1.71, 13.7], [2.19, 8.55, 13.7], [5.23, 1.71, 13.86], [5.25, 8.56, 13.86], [2.42, 5.13, 15.11], [2.07, 11.97, 15.11], [0.73, 6.49, 15.23], [3.76, 13.33, 15.23], [3.59, 1.56, 15.23], [0.9, 8.4, 15.23], [3.75, 10.6, 15.23], [0.74, 3.75, 15.23], [0.93, 1.84, 15.24], [3.56, 8.68, 15.24], [0.7, 10.44, 15.24], [3.79, 3.6, 15.24], [3.81, 6.67, 15.24], [0.68, 13.52, 15.24], [5.39, 11.97, 15.39], [5.08, 5.13, 15.39], [5.22, 1.72, 16.59], [5.25, 8.56, 16.59], [2.31, 1.71, 16.78], [2.18, 8.55, 16.78], [2.18, 5.14, 17.12], [2.31, 11.98, 17.12], [5.25, 5.13, 17.3], [5.22, 11.97, 17.3], [5.08, 8.56, 18.51], [5.39, 1.72, 18.51], [0.68, 0.17, 18.65], [3.81, 7.01, 18.65], [3.79, 10.09, 18.66], [0.7, 3.25, 18.66], [3.56, 5.0, 18.66], [0.93, 11.84, 18.66], [0.74, 9.93, 18.66], [3.75, 3.09, 18.66], [0.9, 5.28, 18.66], [3.59, 12.12, 18.66], [3.76, 0.36, 18.66], [0.73, 7.2, 18.66], [2.07, 1.71, 18.79], [2.42, 8.55, 18.79], [5.25, 5.13, 20.04], [5.23, 11.97, 20.04], [2.19, 5.13, 20.19], [2.3, 11.98, 20.19], [5.29, 8.55, 20.54], [5.19, 1.71, 20.54], [2.24, 8.56, 20.7], [2.25, 1.71, 20.7], [5.42, 11.97, 21.95], [5.06, 5.13, 21.95], [0.59, 8.4, 22.07], [3.89, 1.56, 22.07], [3.73, 13.33, 22.07], [0.76, 6.49, 22.07], [0.76, 3.75, 22.08], [3.73, 10.6, 22.08], [3.92, 8.68, 22.08], [0.57, 1.84, 22.08], [3.69, 3.6, 22.08], [0.8, 10.44, 22.08], [0.81, 13.52, 22.08], [3.68, 6.67, 22.08], [2.4, 5.13, 22.23], [2.09, 11.97, 22.23], [2.23, 8.56, 23.43], [2.26, 1.72, 23.43], [5.3, 8.55, 23.62], [5.17, 1.71, 23.62], [5.17, 11.98, 23.96], [5.3, 5.14, 23.96], [2.26, 11.97, 24.15], [2.23, 5.13, 24.15], [2.09, 1.72, 25.35], [2.4, 8.56, 25.35], [3.68, 7.01, 25.5], [0.81, 0.17, 25.5], [0.8, 3.25, 25.5], [3.69, 10.09, 25.5], [0.57, 11.84, 25.5], [3.92, 5.0, 25.5], [3.73, 3.09, 25.5], [0.76, 9.93, 25.5], [3.89, 12.12, 25.51], [0.59, 5.28, 25.51], [0.76, 7.2, 25.51], [3.73, 0.36, 25.51], [5.06, 8.55, 25.63], [5.42, 1.71, 25.63], [2.25, 11.97, 26.88], [2.24, 5.13, 26.88], [5.19, 11.98, 27.04], [5.29, 5.13, 27.04], [2.3, 1.71, 27.39], [2.19, 8.55, 27.39], [5.23, 1.71, 27.54], [5.25, 8.56, 27.54], [2.34, 5.14, 28.79], [2.06, 11.97, 28.9], [0.7, 6.47, 29.08], [3.75, 13.35, 28.94], [3.58, 1.56, 28.94], [0.92, 8.46, 28.9], [3.76, 10.6, 28.92], [0.7, 3.82, 29.02], [0.94, 1.82, 28.9], [3.55, 8.72, 28.86], [0.65, 10.37, 28.96], [3.74, 3.62, 28.98], [3.75, 6.67, 28.88], [0.69, 13.57, 28.9], [5.41, 11.99, 29.06], [5.01, 5.14, 29.0], [5.3, 1.7, 30.28], [5.18, 8.5, 30.2], [2.23, 1.74, 30.47], [2.26, 8.53, 30.46], [2.41, 5.27, 30.96], [2.47, 11.98, 30.93], [5.02, 5.22, 31.05], [4.98, 11.97, 31.05], [5.12, 8.56, 32.02], [5.36, 1.75, 32.16], [0.76, 0.18, 32.19], [3.8, 7.13, 32.59], [3.87, 10.03, 32.55], [0.69, 3.31, 32.04], [3.72, 5.05, 32.75], [0.77, 11.9, 31.89], [0.69, 9.86, 32.29], [3.8, 3.12, 32.5], [0.77, 5.31, 31.94], [3.73, 12.17, 32.72], [3.74, 0.41, 32.5], [0.74, 7.3, 32.46], [2.0, 1.78, 32.51], [2.44, 8.61, 32.41], [5.48, 5.17, 33.6], [5.48, 12.01, 33.61], [1.93, 4.98, 33.39], [2.02, 11.72, 33.36], [5.57, 12.18, 53.42], [0.57, 1.91, 53.42], [2.25, 1.91, 52.22], [3.9, 12.18, 52.22], [0.82, 12.18, 52.37], [5.33, 1.91, 52.37], [1.94, 13.39, 52.39], [4.21, 0.7, 52.39], [1.94, 10.96, 52.39], [4.21, 9.97, 52.39], [0.35, 1.91, 51.03], [5.8, 12.18, 51.03], [2.72, 1.91, 50.18], [3.42, 12.18, 50.18], [5.33, 12.18, 48.97], [0.82, 1.92, 48.97], [3.84, 1.92, 48.98], [2.31, 12.18, 48.98], [4.89, 10.0, 48.97], [1.26, 10.93, 48.97], [4.89, 0.67, 48.97], [1.26, 13.42, 48.97], [3.4, 12.18, 47.77], [2.75, 1.92, 47.77], [5.74, 12.18, 46.89], [0.41, 1.92, 46.9], [2.32, 1.92, 45.68], [3.83, 12.18, 45.68], [0.85, 12.18, 45.68], [5.3, 1.92, 45.68], [1.91, 13.42, 45.69], [4.23, 0.68, 45.68], [1.91, 10.94, 45.69], [4.24, 10.0, 45.69], [0.41, 1.92, 44.47], [5.74, 12.18, 44.48], [2.75, 1.92, 43.6], [3.4, 12.18, 43.6], [5.31, 12.18, 42.39], [0.83, 1.92, 42.39], [3.84, 1.92, 42.39], [2.3, 12.18, 42.39], [4.9, 10.0, 42.39], [1.24, 10.94, 42.39], [4.9, 0.68, 42.39], [1.24, 13.42, 42.4], [3.4, 12.18, 41.18], [2.75, 1.92, 41.18], [5.74, 12.18, 40.31], [0.41, 1.92, 40.31], [2.32, 1.91, 39.1], [3.83, 12.19, 39.1], [0.85, 12.17, 39.1], [5.29, 1.92, 39.11], [1.9, 13.42, 39.11], [4.23, 0.68, 39.1], [1.89, 10.92, 39.12], [4.24, 10.0, 39.11], [0.4, 1.92, 37.89], [5.73, 12.17, 37.89], [2.77, 1.9, 36.99], [3.35, 12.14, 37.09], [5.33, 12.22, 35.76], [0.83, 1.94, 35.82], [3.8, 1.93, 35.72], [2.29, 12.2, 35.83], [4.88, 10.0, 35.67], [1.26, 10.92, 35.84], [4.93, 0.75, 35.69], [1.2, 13.41, 35.8], [3.53, 12.48, 34.8], [2.57, 8.73, 34.58], [5.57, 5.33, 53.42], [0.57, 8.76, 53.42], [2.25, 8.76, 52.22], [3.9, 5.34, 52.22], [0.82, 5.33, 52.37], [5.33, 8.76, 52.37], [1.94, 6.55, 52.39], [4.21, 7.54, 52.39], [1.94, 4.12, 52.39], [4.21, 3.13, 52.39], [0.35, 8.76, 51.03], [5.8, 5.34, 51.03], [2.72, 8.76, 50.18], [3.42, 5.34, 50.18], [5.33, 5.34, 48.97], [0.82, 8.76, 48.97], [3.84, 8.76, 48.98], [2.31, 5.34, 48.98], [4.89, 3.16, 48.97], [1.26, 4.09, 48.97], [4.89, 7.51, 48.97], [1.26, 6.58, 48.97], [3.4, 5.34, 47.77], [2.75, 8.76, 47.77], [5.74, 5.34, 46.89], [0.41, 8.76, 46.9], [2.32, 8.76, 45.68], [3.83, 5.34, 45.68], [0.85, 5.34, 45.68], [5.3, 8.76, 45.68], [1.91, 6.58, 45.69], [4.23, 7.52, 45.68], [1.91, 4.1, 45.69], [4.24, 3.16, 45.69], [0.41, 8.76, 44.47], [5.74, 5.34, 44.48], [2.75, 8.76, 43.6], [3.4, 5.34, 43.6], [5.31, 5.34, 42.39], [0.83, 8.76, 42.39], [3.84, 8.76, 42.39], [2.3, 5.34, 42.39], [4.9, 3.16, 42.39], [1.24, 4.1, 42.39], [4.9, 7.52, 42.39], [1.24, 6.58, 42.4], [3.4, 5.34, 41.18], [2.75, 8.76, 41.18], [5.74, 5.34, 40.31], [0.41, 8.76, 40.31], [2.34, 8.76, 39.12], [3.83, 5.33, 39.11], [0.85, 5.34, 39.11], [5.29, 8.76, 39.12], [1.9, 6.6, 39.12], [4.24, 7.52, 39.11], [1.9, 4.09, 39.11], [4.24, 3.16, 39.1], [0.4, 8.76, 37.9], [5.74, 5.35, 37.9], [2.77, 8.75, 37.0], [3.36, 5.36, 37.09], [5.34, 5.34, 35.79], [0.81, 8.8, 35.91], [3.79, 8.77, 35.71], [2.29, 5.36, 35.84], [4.86, 3.18, 35.7], [1.25, 4.1, 35.86], [4.93, 7.59, 35.65], [1.21, 6.59, 35.8], [3.54, 5.46, 34.8], [2.59, 1.9, 34.58]], "largest_force_eV_per_A": 0.097}, "notes_on_the_results": {"warnings": ["Alone, the slab of NbO₂ has states deep in its gap, as a face that isn't fully reconstructed does. Its bare levels, the dipole and the work may therefore be far from a real surface's, and so may the line-up where the crystals hardly bond.", "The joined cell has next to no gap in r²SCAN, so the offsets depend on how the states there are filled."]}, "run_times": ["structure search with the learned potential PET-MAD and D3 (336 atoms): 1,059 s on 16 vCPUs (AMD EPYC).", "r²SCAN+rVV10 potentials and edges of a bulk crystal in our DFT code, 2 runs (12 to 48 atoms): 5 to 22 s each on 16 vCPUs (AMD EPYC).", "HSE06 band edges of a bulk crystal in our DFT code (48 atoms): 22 s on 60 vCPUs (AMD EPYC).", "HSE06 band edges of a bulk crystal in our DFT code (12 atoms): 9 s on 16 vCPUs (AMD EPYC).", "r²SCAN+rVV10 relaxation of a slab in our DFT code, 2 runs (336 atoms): 2,816 to 3,975 s each on 60 vCPUs (Intel Xeon).", "r²SCAN+rVV10 single point of a slab in our DFT code, 2 runs (336 atoms): 288 to 373 s each on 60 vCPUs (Intel Xeon).", "r²SCAN+rVV10 relaxation of a slab in our DFT code, 3 runs (144 to 192 atoms): 190 to 2,014 s each on 16 vCPUs (Intel Xeon).", "r²SCAN+rVV10 single point of a slab in our DFT code, 3 runs (144 to 192 atoms): 92 to 232 s each on 16 vCPUs (AMD EPYC, Intel Xeon)."]}